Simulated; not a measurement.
{"property": "nucleation of a metal on a surface: a small cluster, flat against heaped", "metal": "Re", "atoms": 2, "substrate": "Cu(111)", "series": ["Re clusters on Cu(111), by the number of atoms", "Clusters of 2 atoms on Cu(111), by the metal", "Clusters of 2 Re atoms, by the substrate"], "slab": "The slab was cut from the bulk crystal, and its lowest 32 atoms are held. Its cell has 64 atoms.", "method": "Plane-wave PAW DFT, with a dipole correction, a 3×3 k-mesh and 0.15 eV of Gaussian smearing, from which the energies are extrapolated to none. r²SCAN+rVV10 (cutoff 450 eV) chose the structures. RPBE (420 eV) and PBEsol (420 eV) relaxed those again wherever they give a value, with no wider search. Each of these has its own lattice constant. In the DFT code each final energy had a search for lower electronic states with collinear spins, which doesn't try every magnetic order. There is no spin–orbit, zero-point or thermal term, and no vibrations were calculated. The free atom is in each method's lowest state, which needn't be the real atom's.", "search": "The learned potentials PET-MAD-S v1.6.0 and PET-OMat-S v1.0.0 (with D3) relaxed 200 random, grown and altered starts, and any that split or came within 4.3 Å of its periodic image was dropped. r²SCAN+rVV10 at 450 eV on a 2×2 k-mesh shifted off Γ began to relax 6 of their low structures, and went on with 5, of which 2 had the full settings. A potential also chose some of the relaxations' steps, but every structure here ends on DFT's own forces (at most 0.06 eV/Å, or 0.08 in the other relaxed methods).", "definitions": "A cluster is heaped if an atom sits on top of others, or stands over 1.2 Å above one and clearly further from the slab, so an upright one counts. Any other is called flat, and can be tilted, puckered or even three-dimensional. Either may be a saddle. One under which a bond of the slab has parted counts apart, as reacted. Reactions, alloying and defects weren't searched for. But for their difference, the energies are of the lower of flat and heaped, and a positive binding is a gain.", "known_errors": "This method missed our own marks against measurements. In r²SCAN+rVV10, dimers' binding on metals had a median error of 47% (0.09 eV; always guessing the measured median gives 34%), too strong in 6 of 14, with the right sign in 10 of 11 changes over 0.1 eV. Lone atoms' binding, nearly all on metals, had a median error of 26% (0.53 eV; always guessing the measured median gives 15%), too strong in 21 of 26, with the right sign in 48 of 62 changes over 0.1 eV. Whether the flat cluster of six is the lower gave the observed wetting in 50 of 59 pairs, and wrongly said 'wets' in 9 and 'does not wet' in 0, while guessing that metals alone are wetted gets 50. No nitride, silica or passivated face was among these. A search of twice the effort from another seed, on 25 random pairs of this sort, ended over 0.1 eV lower for 8 of 129 structures and as much higher for 1 (by at most 1.2 eV, or 11% of that one's binding against free atoms). It found 6 forms that the first hadn't, and missed 3. With a denser mesh (and a metal one layer thicker) or a wider sheet, the binding per atom of 12 clusters of four against free atoms moved by at most 0.09 eV (2%). Heaped less flat moved by at most 0.11 eV (10% of its mean size), but for one case whose new search missed the lowest heap, by 2.0 eV.", "energies_eV": {"binding per atom, against lone adatoms": {"r²SCAN+rVV10": 1.21, "RPBE": 1.36, "PBEsol": 1.75}, "binding of the last atom, against a lone adatom": {"r²SCAN+rVV10": 2.42, "RPBE": 2.72, "PBEsol": 3.5}, "energy per atom over the bulk metal": {"r²SCAN+rVV10": 3.62, "RPBE": 3.4, "PBEsol": 3.71}, "binding per atom, against free atoms": {"r²SCAN+rVV10": 4.34, "RPBE": 3.64, "PBEsol": 5.07}}, "agreement_on_the_sign": {"binding per atom, against lone adatoms": "all 3 methods agree"}, "forms_not_found": {"heaped": "Of the heaped structures that r²SCAN+rVV10 followed, 2 became flat."}, "structures_in_r²SCAN+rVV10": {"surface_cell_ang": [[10.07, 0.0], [5.04, 8.72]], "flat": {"shape": "a line", "raised_atoms": 0, "distances_between_neighbours_ang": [2.19], "each_atom's_nearest_in_the_slab_ang": ["Cu 2.47, Cu 2.48, Cu 2.67, Cu 2.84", "Cu 2.47, Cu 2.48, Cu 2.66"], "heights_over_the_clean_slab's_highest_atom_but_H_ang": [1.93, 1.93], "largest_move_of_a_slab_atom_but_H_ang": 0.28, "bader_charge_e": 0.16, "atoms'_Hirshfeld_moments_muB": [1.8, -1.8], "moment_of_the_cell_muB": 0.0, "work_function_eV": 4.37, "binding_within_the_cluster_lifted_off_and_frozen_eV": 2.88, "binding_of_that_frozen_cluster_to_the_slab_eV": 5.8, "distance_to_its_periodic_image_ang": 8.2, "atoms_from_its_middle_ang": ["Re 0.02 1.10 0.00", "Re -0.02 -1.10 0.00"], "nearest_slab_atoms_ang": ["Cu 0.95 -2.25 -1.97", "Cu 0.94 2.26 -1.98", "Cu -0.48 0.01 -2.17", "Cu -1.62 -2.18 -1.83", "Cu -1.60 2.19 -1.82", "Cu 2.04 0.00 -1.67"]}}, "lone_adatom": {"binding_against_the_free_atom_eV": {"r²SCAN+rVV10": 3.13, "RPBE": 2.28, "PBEsol": 3.32}, "in_r²SCAN+rVV10": {"each_atom's_nearest_in_the_slab_ang": ["Cu 2.47, Cu 2.47, Cu 2.47"], "heights_over_the_clean_slab's_highest_atom_but_H_ang": [1.94], "largest_move_of_a_slab_atom_but_H_ang": 0.06, "bader_charge_e": 0.16, "atoms'_Hirshfeld_moments_muB": [4.0], "moment_of_the_cell_muB": 4.8, "work_function_eV": 4.37}}, "free_atom's_unpaired_electrons": {"r²SCAN+rVV10": 5.0, "RPBE": 5.0, "PBEsol": 5.0}, "bulk_metal_cohesive_energy_eV": {"r²SCAN+rVV10": 7.96, "RPBE": 7.04, "PBEsol": 8.79}, "clean_slab_in_r²SCAN+rVV10": {"work_function_eV": 4.93}, "run_times": ["search for a cluster's structures on the learned potential PET-MAD-S v1.6.0, 2 runs (65 to 66 atoms): 167 to 454 s each on 8 vCPUs (AMD EPYC).", "search for a cluster's structures on the learned potential PET-OMat-S v1.0.0, 2 runs (65 to 66 atoms): 71 to 274 s each on 8 vCPUs (AMD EPYC).", "r²SCAN+rVV10 points of a first look at a cluster (first steps chosen on PET-MAD-S v1.6.0, corrected to them), in the DFT code, 6 runs (65 to 66 atoms): 286 to 825 s each on 8 vCPUs (Intel Xeon).", "r²SCAN+rVV10 points of a first look at a cluster (first steps chosen on PET-OMat-S v1.0.0, corrected to them), in the DFT code, 4 runs (65 to 66 atoms): 154 to 359 s each on 8 vCPUs (AMD EPYC, AMD EPYC 9755).", "r²SCAN+rVV10 points that relax a cluster (first steps chosen on PET-MAD-S v1.6.0, corrected to them), in the DFT code, 3 runs (66 atoms): 940 to 2,027 s each on 8 vCPUs (Intel Xeon).", "r²SCAN+rVV10 points that relax a cluster, with the search for lower states (first steps chosen on PET-MAD-S v1.6.0, corrected to them), in the DFT code, 2 runs (66 atoms): 1,481 to 3,306 s each on 16 vCPUs (AMD EPYC, Intel Xeon).", "RPBE points that relax a cluster, with the search for lower states (first steps chosen on PET-MAD-S v1.6.0, corrected to them), in the DFT code (66 atoms): 749 s on 16 vCPUs (AMD EPYC).", "PBEsol points that relax a cluster, with the search for lower states (first steps chosen on PET-MAD-S v1.6.0, corrected to them), in the DFT code (66 atoms): 947 s on 16 vCPUs (AMD EPYC).", "r²SCAN+rVV10 single points of a cluster lifted off its slab, with the search for lower states, in the DFT code (2 atoms): 111 s on 8 vCPUs (AMD EPYC 9755).", "r²SCAN+rVV10 relaxation of a bulk metal in the DFT code, 2 runs (1 to 2 atoms): 8 to 15 s each on 8 vCPUs (AMD EPYC).", "r²SCAN+rVV10 relaxation of a clean slab (64 atoms): 299 s on 16 vCPUs (AMD EPYC).", "test of whether clusters break a slab's bonds, on the learned potential PET-MAD-S v1.6.0 (68 atoms): 177 s on 4 vCPUs (AMD EPYC).", "test of whether clusters break a slab's bonds, on the learned potential PET-OMat-S v1.0.0 (68 atoms): 140 s on 4 vCPUs (AMD EPYC).", "r²SCAN+rVV10 points that relax a cluster, with the search for lower states (first steps chosen on PET-OMat-S v1.0.0, corrected to them), in the DFT code, 2 runs (65 atoms): 494 to 645 s each on 16 vCPUs (Intel Xeon).", "RPBE relaxation of a bulk metal in the DFT code, 2 runs (1 to 2 atoms): 6 to 8 s each on 8 vCPUs (AMD EPYC).", "RPBE relaxation of a clean slab, 2 runs (64 atoms): 15 to 170 s each on 16 vCPUs (AMD EPYC).", "RPBE points that relax a cluster, with the search for lower states (first steps chosen on PET-OMat-S v1.0.0, corrected to them), in the DFT code (65 atoms): 695 s on 16 vCPUs (Intel Xeon).", "PBEsol relaxation of a bulk metal in the DFT code, 2 runs (1 to 2 atoms): 7 to 9 s each on 8 vCPUs (AMD EPYC).", "PBEsol relaxation of a clean slab, 2 runs (64 atoms): 14 to 159 s each on 16 vCPUs (AMD EPYC).", "PBEsol points that relax a cluster, with the search for lower states (first steps chosen on PET-OMat-S v1.0.0, corrected to them), in the DFT code (65 atoms): 496 s on 16 vCPUs (Intel Xeon Platinum 8488C).", "r²SCAN+rVV10 single point of a clean slab, with the search for lower states, in the DFT code (64 atoms): 285 s on 16 vCPUs (AMD EPYC).", "r²SCAN+rVV10 states of a free atom in the DFT code (1 atoms): 34 s on 8 vCPUs (AMD EPYC).", "RPBE single point of a clean slab, with the search for lower states, in the DFT code (64 atoms): 152 s on 16 vCPUs (AMD EPYC).", "RPBE states of a free atom in the DFT code (1 atoms): 10 s on 8 vCPUs (AMD EPYC).", "PBEsol single point of a clean slab, with the search for lower states, in the DFT code (64 atoms): 147 s on 16 vCPUs (AMD EPYC).", "PBEsol states of a free atom in the DFT code (1 atoms): 11 s on 8 vCPUs (AMD EPYC)."]}